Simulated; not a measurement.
{"formula": "Ag3Mg2(PO4)3", "space_group": "C2/c", "property": "Bader charges", "method": {"name": "r²SCAN, with Bader's analysis of the density", "program": "our DFT code", "known_error": "In our tests on over 100 crystals, our DFT code's and VASP's mean charges of an element differed by 0.01 e in the median, and by about 0.3 e at most, in perchlorates, where our DFT code's match a calculation with all the electrons."}, "notes": ["Sites are numbered by element in the order of the structure's list, and are given only where an element's atoms differ by 0.05 e or more.", "A Bader charge is not an oxidation state: in a salt it's usually smaller, and in an alloy it also counts how the atoms share the space.", "Our own script averages the atoms' charges, and gives any maximum of the density on a bond between two like atoms of a non-metal or metalloid to those atoms.", "The remaining notes are on the crystal's structure and ground state.", "r²SCAN can choose the wrong magnetic order, or give one to a crystal that really has none."], "caution": "The crystal's structure or ground state is in some doubt; see the notes after the results.", "structure": {"cell": {"a": 12.396, "b": 12.598, "c": 6.468, "beta": 115.87}, "sites": [["Ag", "4a", 0, 0, 0], ["Ag", "4e", 0, 0.2661, 0.25], ["Ag", "4e", 0, 0.5132, 0.25], ["Mg", "8f", 0.2257, 0.3408, 0.1382], ["P", "4e", 0, 0.7874, 0.25], ["P", "8f", 0.2401, 0.395, 0.6426], ["O", "8f", 0.0502, 0.2858, 0.964], ["O", "8f", 0.0932, 0.1388, 0.7264], ["O", "8f", 0.1243, 0.0888, 0.2911], ["O", "8f", 0.1752, 0.4976, 0.1134], ["O", "8f", 0.1855, 0.3374, 0.4093], ["O", "8f", 0.2256, 0.3255, 0.8232]], "relaxed_in": "r²SCAN", "starting_structure": "a guess, made by putting other elements into another crystal's structure, and relaxing or resizing it with learned potentials"}, "values": {"mean_charges_e": {"Ag": 0.96, "Mg": 1.78, "P": 3.87, "O": -1.5}, "charges_of_unlike_sites_e": {"Ag1": 1.09, "Ag2": 1.06, "Ag3": 0.72, "O1": -1.46, "O2": -1.5, "O3": -1.4, "O4": -1.55, "O5": -1.5, "O6": -1.62}, "mean_basin_volumes_Å3": {"Ag": 16.4, "Mg": 4.6, "P": 2.8, "O": 13.4}}, "ground_state": {"method": "r²SCAN", "program": "our DFT code", "energy_above_hull_meV_per_atom": 3, "magnetic_order": "ferrimagnetic"}, "notes_on_the_results": {"notes": ["The remaining notes are on the crystal's structure and ground state.", "Its opposed Ag moments are equal, as in an antiferromagnet, and it counts as ferrimagnetic only because no symmetry relates their sites.", "Without a U, the gap in r²SCAN of a compound with moments on an open d shell can be several times too narrow."]}, "run_times": {"this_property": ["Our DFT code, r²SCAN single point with Bader charges (40 atoms, 224 k-points, spin-polarised): 3.0 min on 16 vCPUs (AMD EPYC)."]}}